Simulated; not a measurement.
{"formula": "TlBaIO6", "space_group": "P-31c", "property": "Bader charges", "method": {"name": "r²SCAN, with Bader's analysis of the density", "program": "our DFT code", "known_error": "In our tests on over 100 crystals, our DFT code's and VASP's mean charges of an element differed by 0.01 e in the median, and by about 0.3 e at most, in perchlorates, where our DFT code's match a calculation with all the electrons."}, "notes": ["A Bader charge is not an oxidation state: in a salt it's usually smaller, and in an alloy it also counts how the atoms share the space.", "Our own script averages the atoms' charges, and gives any maximum of the density on a bond between two like atoms of a non-metal or metalloid to those atoms.", "The values leave out spin–orbit coupling.", "The remaining notes are on the crystal's structure and ground state.", "The gap in r²SCAN is typically 20 to 30% too narrow, by our tests."], "values": {"mean_charges_e": {"Tl": 1.68, "Ba": 1.72, "I": 3.6, "O": -1.17}, "mean_basin_volumes_Å3": {"Tl": 16.6, "Ba": 26.4, "I": 8.6, "O": 16.4}}, "structure": {"cell": {"a": 5.583, "c": 11.167}, "sites": [["Tl", "2c", "1/3", "2/3", 0.25], ["Ba", "2b", 0, 0, 0], ["I", "2d", "2/3", "1/3", 0.25], ["O", "12i", 0.049, 0.4005, 0.6513]], "relaxed_in": "r²SCAN", "starting_structure": "a guess, made by putting other elements into another crystal's structure, and relaxing or resizing it with learned potentials"}, "ground_state": {"method": "r²SCAN", "program": "our DFT code", "energy_above_hull_meV_per_atom": 0, "magnetic_order": "none"}, "run_times": {"this_property": ["Our DFT code, r²SCAN single point with Bader charges (18 atoms, 196 k-points): 40 s on 4 vCPUs (Intel Xeon)."]}}